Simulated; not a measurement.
{"formula": "Bi7ScTi6O24", "space_group": "P1", "property": "Bader charges", "method": {"name": "r²SCAN, with Bader's analysis of the density", "program": "our DFT code", "known_error": "In our tests on over 100 crystals, our DFT code's and VASP's mean charges of an element differed by 0.01 e in the median, and by about 0.3 e at most, in perchlorates, where our DFT code's match a calculation with all the electrons."}, "notes": ["Sites are numbered by element in the order of the structure's list, and are given only where an element's atoms differ by 0.05 e or more.", "A Bader charge is not an oxidation state: in a salt it's usually smaller, and in an alloy it also counts how the atoms share the space.", "Our own script averages the atoms' charges, and gives any maximum of the density on a bond between two like atoms of a non-metal or metalloid to those atoms.", "The values leave out spin–orbit coupling."], "structure": {"cell": {"a": 5.334, "b": 5.403, "c": 16.968, "alpha": 80.85, "beta": 89.9, "gamma": 89.29}, "sites": [["Bi", "1a", 0, 0, 0], ["Bi", "1a", 0.0039, 0.1634, 0.7325], ["Bi", "1a", 0.0018, 0.8973, 0.2795], ["Bi", "1a", 0.0364, 0.3031, 0.4338], ["Bi", "1a", 0.5085, 0.8018, 0.4335], ["Bi", "1a", 0.5336, 0.6668, 0.734], ["Bi", "1a", 0.5436, 0.3976, 0.2788], ["Sc", "1a", 0.5339, 0.5139, -0.0001], ["Ti", "1a", 0.0268, 0.6843, 0.6059], ["Ti", "1a", 0.0326, 0.5289, 0.88], ["Ti", "1a", 0.0332, 0.4036, 0.1186], ["Ti", "1a", 0.5028, 0.0312, 0.881], ["Ti", "1a", 0.5068, 0.9033, 0.1177], ["Ti", "1a", 0.513, 0.1854, 0.6055], ["O", "1a", 0.0519, 0.7361, 0.5033], ["O", "1a", 0.1441, 0.4228, 0.9917], ["O", "1a", 0.1951, 0.0685, 0.1219], ["O", "1a", 0.1961, 0.2005, 0.8628], ["O", "1a", 0.2625, 0.9171, 0.6417], ["O", "1a", 0.2641, 0.0792, 0.361], ["O", "1a", 0.2765, 0.4159, 0.6436], ["O", "1a", 0.2777, 0.5795, 0.362], ["O", "1a", 0.3115, 0.7134, 0.8593], ["O", "1a", 0.3264, 0.5746, 0.1208], ["O", "1a", 0.4269, 0.895, 0.9923], ["O", "1a", 0.4851, 0.2374, 0.5029], ["O", "1a", 0.5912, 0.8426, 0.222], ["O", "1a", 0.5931, 0.0519, 0.7685], ["O", "1a", 0.6963, 0.2831, 0.9119], ["O", "1a", 0.7058, 0.1949, 0.0782], ["O", "1a", 0.7503, 0.892, 0.6322], ["O", "1a", 0.7642, 0.0773, 0.3612], ["O", "1a", 0.7765, 0.5779, 0.3605], ["O", "1a", 0.7882, 0.3917, 0.6301], ["O", "1a", 0.7912, 0.7577, 0.907], ["O", "1a", 0.7968, 0.6724, 0.0816], ["O", "1a", 0.941, 0.5456, 0.767], ["O", "1a", 0.9497, 0.34, 0.2235]], "relaxed_in": "r²SCAN", "starting_structure": "a guess, made by putting other elements into another crystal's structure, and relaxing or resizing it with learned potentials"}, "values": {"mean_charges_e": {"Bi": 2.0, "Sc": 2.13, "Ti": 2.3, "O": -1.25}, "charges_of_unlike_sites_e": {"Bi1": 2.02, "Bi2": 2.0, "Bi3": 2.01, "Bi4": 1.97, "Bi5": 1.97, "Bi6": 2.0, "Bi7": 2.01, "O1": -1.15, "O2": -1.32, "O3": -1.24, "O4": -1.25, "O5": -1.28, "O6": -1.23, "O7": -1.27, "O8": -1.23, "O9": -1.22, "O10": -1.23, "O11": -1.29, "O12": -1.15, "O13": -1.2, "O14": -1.27, "O15": -1.27, "O16": -1.29, "O17": -1.27, "O18": -1.23, "O19": -1.23, "O20": -1.27, "O21": -1.27, "O22": -1.28, "O23": -1.28, "O24": -1.21}, "mean_basin_volumes_Å3": {"Bi": 17.7, "Sc": 8.7, "Ti": 7.2, "O": 12.8}}, "ground_state": {"method": "r²SCAN", "program": "our DFT code", "energy_above_hull_meV_per_atom": 7, "magnetic_order": "none"}, "notes_on_the_results": {"notes": ["The remaining notes are on the crystal's structure and ground state.", "Without spin–orbit coupling, a wide gap in r²SCAN of an oxide of Bi is typically within about 10% of the measured edge of absorption."]}, "run_times": {"this_property": ["Our DFT code, r²SCAN single point with Bader charges (38 atoms, 84 k-points): 58 s on 16 vCPUs (AMD EPYC)."]}}